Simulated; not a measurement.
{"formula": "Fe9Ge", "space_group": "C2/m", "property": "Bader charges", "method": {"name": "r²SCAN, with Bader's analysis of the density", "program": "our DFT code", "known_error": "In our tests on over 100 crystals, our DFT code's and VASP's mean charges of an element differed by 0.01 e in the median, and by about 0.3 e at most, in perchlorates, where our DFT code's match a calculation with all the electrons."}, "notes": ["A Bader charge is not an oxidation state: in a salt it's usually smaller, and in an alloy it also counts how the atoms share the space.", "Our own script averages the atoms' charges, and gives any maximum of the density on a bond between two like atoms of a non-metal or metalloid to those atoms.", "Electrons between the atoms, as in an electride, count as an atom's unless the density has a maximum there.", "The remaining notes are on the crystal's structure and ground state.", "r²SCAN can give a metal moments that are too large, or that the real one lacks, and can choose the wrong order."], "structure": {"cell": {"a": 12.191, "b": 4.045, "c": 4.975, "beta": 105.83}, "sites": [["Fe", "2a", 0, 0, 0], ["Fe", "4i", 0.1991, 0, 0.3002], ["Fe", "4i", 0.2025, 0, 0.8045], ["Fe", "4i", 0.3975, 0, 0.6063], ["Fe", "4i", 0.4013, 0, 0.1068], ["Ge", "2c", 0, 0, 0.5]], "relaxed_in": "r²SCAN", "starting_structure": "a guess, made by putting other elements into another crystal's structure, and relaxing or resizing it with learned potentials"}, "values": {"mean_charges_e": {"Fe": 0.05, "Ge": -0.41}, "mean_basin_volumes_Å3": {"Fe": 11.5, "Ge": 14.6}}, "ground_state": {"method": "r²SCAN", "program": "our DFT code", "energy_above_hull_meV_per_atom": 0, "magnetic_order": "ferromagnetic"}, "run_times": {"this_property": ["Our DFT code, r²SCAN single point with Bader charges (10 atoms, 800 k-points, spin-polarised): 82 s on 16 vCPUs (AMD EPYC)."]}}